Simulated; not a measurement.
{"material": "Pm-3m LaPd₃(100) on Fm-3m LiI(100)", "family": "metals on semiconductors and insulators", "design": {"substrate": "LiI", "film": "LaPd3", "fit": 1}, "method": "One abrupt interface between two stoichiometric slabs in vacuum, at 0 K, with the film strained to the substrate. Indices are on the axes of each space group's standard setting. Each crystal was relaxed beforehand in r²SCAN+rVV10 in VASP. The learned potential PET-MAD ranked its faces and endings, and with D3 chose the arrangement, and but for magnetic metals and some other magnets set the film's thinning and inner displacements and each slab's far face, which DFT holds as they are. r²SCAN+rVV10 in our DFT code (PAW, 480 eV, dipole correction) relaxed up to 6 Å on each side of the interface, and the same atoms of each slab alone, for up to three pairs of endings. The values are those of the pair with the highest work of separation less the cost of its two cuts, which is the potential's less what the bare slabs gain in DFT. Band edges are those of the unstrained bulk crystals in HSE06, plus any spin–orbit shift from r²SCAN in VASP, lined up by the atoms' potentials in each slab's middle, and followed to the interface along any field there.", "check_against_measurements": {"summary": "The barriers were compared with published measurements on 249 pairs, whatever face was measured and with a pair's two barriers related by its measured gap, and were 0.45 eV off for electrons and 0.53 for holes (root mean square), with the largest misses on wide gaps. Their differences between two substrates under one metal beat predicting none, though for electrons only narrowly without the gaps of over 5 eV, but those between two metals on one substrate didn't: they were 0.44 eV off against 0.38, though 70% of those measured at 0.2 eV or more had the right sign. The works were compared with those of 62 pairs, mostly from liquid drops on ceramics or glass and then raised by 28% (the median by which the solid metals' calculated surface energies exceed their liquids' measured surface tensions), and were 0.76 J/m² too high on average, most of all on nitrides, SiC and diamond, and their differences were worse than predicting none (1.04 against 0.54 J/m²). The dipole is unchecked. Where two metals' barriers were calculated to differ by 0.65 eV or more, the measured difference was typically a third of that, so a ranking of metals is the calculation's, and may not hold in real contacts. The 25 electron barriers that were calculated at 0.6 eV or less, with 1.5 eV or more for holes, were 0.5 eV too low on average. About a fifth of the library was added after this comparison: most of its magnets, ordered alloys and semimetals, every crystal of over 24 atoms, and those with Pr, Nd or a noble gas. Eleven electron barriers with those metals, seven of them Cr's, were then 0.77 eV off, or 0.43 without Cr on BN, which was 2.2 eV too low. Three more were stopped unfinished.", "properties": {"electron barrier": {"bar": "missed, with an error in a change of substrate of 0.63 eV, against a bar of 0.40 and 1.31 for predicting no change", "least_change_taken_as_resolved": "0.65 eV"}, "hole barrier": {"bar": "missed, with an error in a change of substrate of 0.80 eV, against a bar of 0.40 and 1.71 for predicting no change", "least_change_taken_as_resolved": "0.8 eV"}}, "failed": {"a barrier's change between two metals on one substrate": "an error of 0.44 eV, against a bar of 0.40 and 0.38 for predicting no change", "work of separation": "an error in a change of 1.04 J/m², against a bar of 0.45 and 0.54 for predicting no change"}}, "known_limit": "Against measurements of liquid metals on crystals with a gap, this method's works of separation did worse than predicting no change. They are those of ideal, clean faces, and can be many times the measured ones, above all on diamond, SiC and nitrides. Our DFT code often warns that a k-mesh, which is shifted off Γ, lacks the crystal's symmetry. For 107 bulk crystals with that warning, the HSE06 gaps were within 0.1 eV of VASP's. Its effect on the slabs is untested.", "warnings": ["Nothing tests how far the two crystals would react in time, or whether this interface could be grown. Other faces, endings or oxygen contents can give very different values."], "substrate": {"formula": "LiI", "space_group": "Fm-3m", "lattice_lengths_A": [5.97, 5.97, 5.97], "face": "(100)", "cells_in_the_ending": 1, "outer_planes_before_relaxing": "LiI, LiI at 3.0 Å", "on_the_relaxed_bare_face": "each element's outermost atom lies at a depth of 0.0 Å for I and 0.3 Å for Li", "hse06_gap_eV": 4.96, "r2scan_rvv10_gap_without_spin_orbit_coupling_eV": 4.96, "spin_orbit_coupling_included": true, "bare_ionisation_energy_eV": 6.12, "bare_electron_affinity_eV": 1.16}, "film": {"formula": "LaPd3", "space_group": "Pm-3m", "lattice_lengths_A": [4.184, 4.184, 4.184], "face": "(100)", "cells_in_the_ending": 1, "outer_planes_before_relaxing": "Pd₂, LaPd at 2.1 Å", "on_the_relaxed_bare_face": "each element's outermost atom lies at a depth of 0.0 Å for Pd and 1.9 Å for La", "note": "The lattice lengths are the unstrained crystal's, and the bare levels the strained film's.", "bare_work_function_eV": 4.87}, "fit": "1 cell of LaPd₃(100) on 1 of LiI(100), with [001] along [011], in 17.8 Å² and 26 atoms; the film is strained by +0.9% and +0.9% in the plane and −0.8% along its normal", "values": {"electron_barrier_eV": 2.9, "hole_barrier_eV": 2.06, "work_of_separation_J_per_m2": 0.97, "shortest_distance_across_A": 2.85, "interface_dipole_eV": 0.81}, "standard_errors": {}, "definitions": {"electron_barrier_eV": "The substrate's conduction edge less the Fermi level.", "hole_barrier_eV": "The Fermi level less the substrate's valence edge.", "work_of_separation_J_per_m2": "The energy to part the interface into two relaxed slabs, with the film still strained.", "shortest_distance_across_A": "The shortest distance between an atom of the substrate and one of the film.", "interface_dipole_eV": "How far joining raises the film's levels against the substrate's, from where a common vacuum level puts them."}, "search": ["the learned potential PET-MAD, with D3's dispersion, relaxed 32 placings of 2 pairs of endings, and has a work of separation of 1.11 J/m² for this one", "LiI ends, before relaxing and in one cell of its face, in LiI, LiI at 3.0 Å", "LaPd₃ ends, before relaxing and in one cell of its face, in Pd₂, LaPd at 2.1 Å"], "other_endings": ["in the same DFT with LaPd₃ ending in LaPd, Pd₂ at 2.1 Å, which ranks 0.23 J/m² behind: electron barrier 2.83 eV, hole barrier 2.14 eV, dipole −0.94 eV and work of separation 0.75 J/m², with a bare work function of 3.04 eV for LaPd₃ and Pd–Li nearest across (its joined cell's furthest atom, of Li, moved 0.55 Å)"], "bonding": "shortest distance across 2.85 Å (Pd–Li, the film's atom first); contacts within 1.17 times their covalent radii and 0.7 Å of both atoms' shortest: Pd–Li 22.4 per nm² at 2.85–2.86 Å, Pd–I 22.4 per nm² at 3.02–3.03 Å", "structure": {"cell_A": [[4.222, 0.0, 0.0], [0.0, 4.222, 0.0], [0.0, 0.0, 44.8]], "symbols": "Li I Li I Li I Li I Li I Li I Li I La Pd Pd Pd La Pd Pd Pd La Pd Pd Pd", "substrate_atoms": 14, "positions_from_the_learned_potential_A": [[0.01, 0.0, 7.49], [2.12, 2.11, 7.22], [2.12, 2.12, 10.15], [0.0, 4.22, 10.28], [0.0, 4.22, 13.2], [2.11, 2.11, 13.2], [2.11, 2.11, 16.19], [0.0, 0.0, 16.19], [0.0, 4.22, 19.17], [2.11, 2.11, 19.17], [2.1, 2.11, 21.97], [0.0, 4.22, 22.18], [0.01, 0.0, 25.16], [2.12, 2.11, 25.01], [2.14, 2.11, 37.58], [0.03, 4.21, 37.2], [0.03, 2.1, 35.4], [2.14, 4.22, 35.4], [2.13, 2.11, 33.29], [0.02, 4.22, 33.3], [0.02, 2.1, 31.25], [2.13, 4.22, 31.25], [2.13, 2.1, 29.14], [0.02, 4.21, 29.21], [0.03, 2.1, 27.16], [2.14, 4.22, 27.16]], "relaxed_positions_A": [[0.01, 0.0, 7.49], [2.12, 2.11, 7.22], [2.12, 2.12, 10.15], [0.0, 4.22, 10.28], [0.0, 4.22, 13.2], [2.11, 2.11, 13.2], [2.11, 2.11, 16.19], [0.0, 0.0, 16.19], [0.0, 4.22, 19.17], [2.11, 2.11, 19.17], [2.11, 2.11, 22.06], [-0.0, 4.22, 22.15], [0.01, -0.0, 25.26], [2.11, 2.11, 25.01], [2.13, 2.11, 37.6], [0.02, 4.21, 37.22], [0.02, 2.1, 35.42], [2.13, 4.22, 35.42], [2.12, 2.11, 33.31], [0.01, 4.22, 33.32], [0.01, 2.11, 31.29], [2.12, 4.22, 31.29], [2.12, 2.11, 29.17], [0.01, 4.22, 29.25], [0.01, 2.11, 27.18], [2.13, 4.22, 27.18]], "largest_force_eV_per_A": 0.014}, "run_times": ["structure search with the learned potential PET-MAD and D3 (26 atoms): 106 s on 16 vCPUs (AMD EPYC).", "r²SCAN+rVV10 potentials and edges of a bulk crystal in our DFT code (2 atoms): 4 s on 16 vCPUs (AMD EPYC).", "HSE06 band edges of a bulk crystal in our DFT code (2 atoms): 6 s on 16 vCPUs (AMD EPYC).", "r²SCAN+rVV10 relaxation of a slab in our DFT code, 5 runs (12 to 26 atoms): 17 to 68 s each on 16 vCPUs (Intel Xeon).", "r²SCAN+rVV10 single point of a slab in our DFT code, 5 runs (12 to 26 atoms): 16 to 71 s each on 16 vCPUs (Intel Xeon)."]}